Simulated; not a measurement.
{"formula": "LaRhGa2Al4", "space_group": "P4/mmm", "property": "orbital make-up of the electronic states", "method": {"name": "r²SCAN, with Löwdin's projections of the states", "program": "our DFT code", "known_error": "In our tests on 61 crystals, our DFT code and VASP agreed within 0.05 eV on a centre and 1 point on a share nine times in ten, but another choice of orbitals often changes a share by 10 to 60% of itself, and typically moves a centre by 0.1 eV, or by 0.3 for an early metal's d and 0.7 for a metal's p."}, "notes": ["Our DFT code projects the states on free atoms' orbitals, made orthogonal by Löwdin's method, and our own script averages over energy, so counts and shares are approximate.", "A shell's centre is the mean energy of the middle 80% of its filled states, over all its element's atoms, and its marks are the means around their 10% and 90% points. Its count includes its share of the bonds, so a formally empty shell has one too.", "Energies are from the Fermi level, and states are counted down to −12 eV, or −17 for La 5d, Ga 4s, Ga 4p and Al 3p. A shell may have gaps between its marks, so its centre is a mean and needn't be a level. Weight in a distant band can pull a mark far out, and the centre too.", "Densities of states are of both spins, and are converged to about 5%, except beside narrow peaks and in dips. Those at the Fermi level are averaged over about 0.1 eV, so beside a steep edge they take in its tail.", "The rest of the states lies in shells that aren't named, such as most elements' outer s, or in no orbital, as between the atoms. Most metals' empty p shells aren't projected on, so their neighbours' counts and shares take in part of that weight.", "The d shell of La is wide enough to take in part of the neighbours' states, so its weight in the filled states and at the Fermi level can be too high.", "The f shell of La is empty in the free atom, so its count is mixed in from other states, and its weight in the filled states and at the Fermi level depends much on the projection."], "values": {"filled_shells": {"La 5d": {"electrons_per_atom": 2.2, "centre_eV": -2.48, "lower_mark_eV": -7.0, "upper_mark_eV": -0.5}, "La 4f": {"electrons_per_atom": 0.2, "centre_eV": -1.47, "lower_mark_eV": -4.7, "upper_mark_eV": -0.2}, "Rh 4d": {"electrons_per_atom": 8.6, "centre_eV": -3.12, "lower_mark_eV": -4.8, "upper_mark_eV": -1.4}, "Ga 4s": {"electrons_per_atom": 1.0, "centre_eV": -6.94, "lower_mark_eV": -9.2, "upper_mark_eV": -3.0}, "Ga 4p": {"electrons_per_atom": 2.3, "centre_eV": -2.96, "lower_mark_eV": -6.9, "upper_mark_eV": -0.8}, "Al 3p": {"electrons_per_atom": 2.0, "centre_eV": -3.58, "lower_mark_eV": -7.8, "upper_mark_eV": -0.8}}, "states_at_the_fermi_level_per_eV_per_atom": 0.27, "mean_states_per_eV_per_atom_in_ranges_from_the_fermi_level": {"−1.5 to 0 eV": 0.42, "−0.3 to 0 eV": 0.28, "0 to 0.3 eV": 0.28, "0 to 1.5 eV": 0.25}, "shares_at_the_fermi_level_percent": {"Al 3p": 40, "Ga 4p": 19, "La 5d": 16, "Rh 4d": 10, "La 4f": 5, "Ga 4s": 2, "the rest": 9}, "states_at_the_fermi_level_per_eV_per_atom_of_its_element": {"La 5d": 0.35, "La 4f": 0.1, "Rh 4d": 0.21, "Ga 4s": 0.019, "Ga 4p": 0.2, "Al 3p": 0.22}}, "structure": {"cell": {"a": 4.25, "c": 8.261}, "sites": [["La", "1a", 0, 0, 0], ["Rh", "1b", 0, 0, 0.5], ["Ga", "2h", 0.5, 0.5, 0.1477], ["Al", "4i", 0, 0.5, 0.3352]], "relaxed_in": "r²SCAN", "starting_structure": "a guess, made by putting other elements into another crystal's structure, and relaxing or resizing it with learned potentials"}, "ground_state": {"method": "r²SCAN", "program": "our DFT code", "energy_above_hull_meV_per_atom": 0, "magnetic_order": "none"}, "notes_on_the_results": {"notes": ["Within 1.5 eV of the Fermi level the density of states, per eV and atom and averaged over about 0.1 eV, is highest (0.70) at the lower end of that range. Within 1.5 eV of the Fermi level it is lowest (0.18) at +0.65 eV."]}, "run_times": {"this_property": ["Our DFT code, r²SCAN single point with density of states (8 atoms, 320 k-points, 2,048-point k-mesh for the density of states): 10 s on 16 vCPUs (AMD EPYC)."]}}